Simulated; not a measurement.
{"material": "amorphous Si₄₂Sr₃₄Al₂₄ oxide", "family": "silicate, aluminate and oxynitride glasses", "design": {"Al": 24, "Mg": 0, "Sr": 34, "La": 0, "Y": 0, "Sc": 0, "Ta": 0, "Ti": 0, "nitrogen": 0}, "nominal_atomic_percent": {"Si": 16.54, "Sr": 13.39, "Al": 9.45, "O": 60.63}, "method": "One small cell of this glass, which a learned potential quenched from the melt. r²SCAN in the DFT code relaxed the atoms without spin, in a cell whose volume the potential had set, and HSE06 was run on the result. A gap lies between a cell's highest filled and lowest empty levels at Γ, so tail and defect states count. The formation energy is from the elements' crystals and O₂ and N₂ molecules, with no correction. The quench is many orders of magnitude faster than any real melt's, and the glass has no hydrogen or pores, so a deposited film may be denser or lighter. This composition may crystallise or unmix when it is really melted.", "check_against_measurements": "None of these values has been checked against measurements.", "atoms_in_the_cell": {"Al": 6, "O": 48, "Si": 14, "Sr": 11}, "shows_crystalline_order": false, "formation_energy_ev_per_atom": -3.128, "r2scan_gap_ev": 4.174, "hse06_gap_ev": 5.248, "relaxation": {"converged": true, "steps": 7, "energy_change_ev": -0.107, "largest_force_left_ev_per_angstrom": 0.03}, "structure_from_the_learned_potential": {"cubic_cell_side_angstrom": 10.554, "positions_angstrom": {"Al": [[5.492, 1.134, 0.43], [5.005, 8.821, 1.338], [8.146, 7.814, 7.911], [8.405, 9.147, 2.442], [6.995, 6.472, 10.379], [3.538, 8.292, 6.739]], "O": [[4.804, 2.618, 10.441], [0.713, 5.048, 7.904], [0.525, 10.498, 4.982], [5.724, 0.831, 7.314], [4.968, 5.782, 3.405], [6.102, 0.052, 9.739], [9.421, 8.266, 9.107], [6.369, 4.803, 0.028], [8.19, 5.599, 4.381], [0.046, 10.424, 7.578], [1.274, 2.872, 1.225], [1.858, 10.11, 2.141], [1.158, 6.103, 2.509], [2.224, 0.421, 10.116], [10.443, 4.941, 0.367], [9.425, 3.322, 2.266], [6.286, 2.854, 5.794], [4.308, 4.497, 8.795], [4.691, 8.932, 7.936], [0.543, 7.394, 0.261], [7.309, 9.364, 7.83], [3.311, 8.683, 0.363], [7.453, 6.434, 8.685], [4.373, 0.088, 1.286], [8.468, 6.824, 0.711], [6.607, 3.153, 8.496], [1.72, 1.735, 6.714], [2.675, 4.26, 6.433], [1.618, 3.047, 4.317], [6.748, 1.548, 1.592], [5.833, 7.641, 0.324], [3.99, 7.65, 5.231], [5.121, 3.074, 3.327], [9.324, 9.275, 0.965], [8.935, 8.092, 3.702], [6.492, 7.684, 4.536], [6.029, 0.794, 4.181], [2.492, 5.43, 0.36], [8.267, 1.704, 7.225], [2.67, 6.917, 7.537], [8.533, 7.61, 6.222], [9.703, 2.618, 10.147], [4.38, 8.271, 2.864], [3.848, 2.042, 5.374], [6.655, 9.55, 2.152], [1.18, 6.292, 5.482], [8.457, 0.229, 3.248], [2.364, 9.594, 6.631]], "Si": [[6.73, 2.136, 7.188], [2.444, 2.817, 5.682], [1.084, 5.953, 0.904], [4.99, 7.265, 3.988], [9.535, 7.881, 0.139], [5.867, 10.028, 8.23], [10.311, 3.369, 0.902], [6.886, 0.52, 2.821], [1.173, 0.172, 6.446], [2.794, 10.189, 0.848], [1.763, 5.644, 6.831], [5.509, 3.809, 9.556], [8.029, 7.148, 4.726], [5.28, 2.217, 4.647]], "Sr": [[0.406, 1.253, 2.962], [1.43, 8.937, 8.948], [9.089, 4.348, 8.554], [8.712, 10.25, 5.762], [8.93, 0.477, 9.346], [4.007, 6.693, 9.591], [2.301, 2.997, 9.435], [6.997, 4.33, 2.588], [3.182, 4.277, 2.572], [10.436, 4.839, 4.105], [1.816, 8.232, 3.805]]}}, "structure_relaxed_by_dft": {"cubic_cell_side_angstrom": 10.554, "positions_angstrom": {"Al": [[5.497, 1.101, 0.426], [4.989, 8.788, 1.337], [8.131, 7.81, 7.914], [8.405, 9.134, 2.453], [6.983, 6.457, 10.375], [3.541, 8.308, 6.733]], "O": [[4.83, 2.586, 10.416], [0.624, 5.152, 7.813], [0.525, 10.546, 5.006], [5.702, 0.829, 7.343], [5.042, 5.824, 3.396], [6.11, 0.011, 9.745], [9.394, 8.278, 9.121], [6.386, 4.776, 0.024], [8.188, 5.618, 4.409], [0.061, 10.427, 7.594], [1.271, 2.915, 1.239], [1.855, 10.097, 2.137], [1.187, 6.07, 2.463], [2.205, 0.399, 10.12], [10.403, 4.936, 0.344], [9.425, 3.342, 2.28], [6.293, 2.819, 5.786], [4.328, 4.477, 8.8], [4.694, 8.919, 7.947], [0.527, 7.385, 0.255], [7.309, 9.368, 7.814], [3.304, 8.657, 0.364], [7.43, 6.435, 8.682], [4.365, 0.073, 1.282], [8.445, 6.825, 0.724], [6.63, 3.138, 8.493], [1.706, 1.756, 6.728], [2.646, 4.272, 6.471], [1.618, 3.077, 4.339], [6.748, 1.52, 1.59], [5.807, 7.595, 0.336], [4.014, 7.621, 5.251], [5.13, 3.089, 3.337], [9.339, 9.264, 0.98], [8.945, 8.093, 3.718], [6.519, 7.746, 4.554], [6.005, 0.791, 4.159], [2.456, 5.403, 0.28], [8.255, 1.667, 7.205], [2.646, 6.95, 7.544], [8.568, 7.612, 6.238], [9.696, 2.593, 10.173], [4.375, 8.288, 2.891], [3.835, 2.049, 5.376], [6.655, 9.514, 2.151], [1.26, 6.327, 5.409], [8.441, 0.222, 3.25], [2.367, 9.615, 6.641]], "Si": [[6.721, 2.115, 7.193], [2.44, 2.841, 5.704], [1.066, 5.929, 0.863], [5.024, 7.296, 4.006], [9.521, 7.873, 0.145], [5.866, 10.012, 8.23], [10.299, 3.373, 0.915], [6.868, 0.488, 2.813], [1.184, 0.191, 6.462], [2.788, 10.16, 0.838], [1.754, 5.69, 6.796], [5.525, 3.789, 9.549], [8.036, 7.162, 4.748], [5.267, 2.217, 4.641]], "Sr": [[0.46, 1.281, 2.968], [1.418, 8.91, 8.939], [9.088, 4.376, 8.587], [8.735, 10.23, 5.748], [8.933, 0.475, 9.342], [3.996, 6.67, 9.562], [2.322, 2.996, 9.456], [6.996, 4.376, 2.624], [3.192, 4.334, 2.589], [10.439, 4.871, 4.096], [1.863, 8.209, 3.763]]}}, "run_times": ["a learned potential's quench at 7 K/ps in LAMMPS, 4 melts to a run, 4 runs (399 to 401 atoms): 3,150 to 3,203 s each on 4 vCPUs (AMD EPYC).", "a learned potential's quench of 6 small cells in LAMMPS (81 atoms): 183 s on 4 vCPUs (AMD EPYC).", "r²SCAN relaxation, 6 runs (79 to 84 atoms): 23 to 54 s each on 16 vCPUs (AMD EPYC).", "r²SCAN single point, 6 runs (79 to 84 atoms): 7 to 20 s each on 16 vCPUs (AMD EPYC, Intel Xeon).", "HSE06 single point, 6 runs (79 to 84 atoms): 14 to 28 s each on 16 vCPUs (AMD EPYC, Intel Xeon)."]}